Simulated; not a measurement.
{"series": "Adsorption of ZrCl4 on rutile SnO₂(110)", "what_changes": "how the surface is ended", "about": "These values are gathered from the members' own records, and the series may have further members that aren't given here. A pair of members is compared in the methods that have both. The methods disagree on it if two put it in opposite orders, each by more than any stated margin, and it's otherwise too close to tell if one is within that margin. Signs are counted likewise. A percentage is null where the mean size is within the margin. Agreement between methods doesn't show that they're right.", "quantities": [{"quantity": "adsorption energy, in eV", "methods_and_checks": ["Plane-wave PAW DFT, with one adsorbate in a periodic slab's cell. A learned potential proposed the poses, r²SCAN+rVV10 relaxed the best, and the other functionals took its lowest structure, which they relaxed again on metals and left as it was elsewhere, so another form may be lower in them. Each value is for the lowest structure found in which the adsorbate stays whole, counted from the clean slab and the free adsorbate, and is negative for binding. A member that reacted in every start, or in effect in its lowest structure, is missing. Reactions weren't searched for and no barrier was calculated, so a member with no remark on a lower product may be only metastable too. Members can also differ in their cell, as each one's coverage shows, and unlike surfaces in their slab's thickness and in how fully they're ended."], "members": [{"member": "bare rutile SnO₂(110)", "note": "0.8 per nm²; Zr bonded to the surface's O at 2.11 Å, with 2 Zr–Cl bonds much stretched; the search also met a lower product of a reaction, at -4.21 eV in r²SCAN+rVV10; its class is unchecked against measurements; its own record has a doubt", "r²SCAN+rVV10": -3.34, "rev-vdW-DF2": -2.73, "RPBE-D3": -2.49, "HSE06-D3": -3.53, "ωB97M-V": -3.6}, {"member": "fluorinated rutile SnO₂(110), with 4.7 terminal F and 4.7 bridging F per nm²", "note": "0.8 per nm²; Zr bonded to the surface's F at 2.10 Å, with 1 Zr–Cl bond much stretched, with 1 Sn–F bond of the slab opened; its class is unchecked against measurements; its own record has a doubt", "r²SCAN+rVV10": -1.43, "rev-vdW-DF2": -1.08, "RPBE-D3": -0.8, "HSE06-D3": -1.47, "ωB97M-V": -1.52}, {"member": "hydroxylated rutile SnO₂(110), with 4.7 terminal OH and 4.7 bridging OH per nm²", "note": "0.8 per nm²; Zr bonded to the surface's O at 2.22 Å, hydrogen-bonded; its class is unchecked against measurements", "r²SCAN+rVV10": -1.85, "rev-vdW-DF2": -1.38, "RPBE-D3": -1.25, "HSE06-D3": -2.08, "ωB97M-V": -2.1}], "agreement": {"margin": 0.05, "all methods": {"on_each_member's_sign": {"agree": 3, "disagree": 0}, "on_each_pair's_order": {"agree": 3, "disagree": 0}}, "rev-vdW-DF2 against r²SCAN+rVV10": {"on_each_member's_sign": {"agree": 3, "disagree": 0}, "on_each_pair's_order": {"agree": 3, "disagree": 0}, "mean_difference": 0.477, "mean_absolute_difference_as_percent_of_the_mean_size": 21.6, "mean_absolute_difference_in_changes_between_members_as_percent_of_their_mean_size": 13.6}, "RPBE-D3 against r²SCAN+rVV10": {"on_each_member's_sign": {"agree": 3, "disagree": 0}, "on_each_pair's_order": {"agree": 3, "disagree": 0}, "mean_difference": 0.693, "mean_absolute_difference_as_percent_of_the_mean_size": 31.4, "mean_absolute_difference_in_changes_between_members_as_percent_of_their_mean_size": 13.1}, "HSE06-D3 against r²SCAN+rVV10": {"on_each_member's_sign": {"agree": 3, "disagree": 0}, "on_each_pair's_order": {"agree": 3, "disagree": 0}, "mean_difference": -0.153, "mean_absolute_difference_as_percent_of_the_mean_size": 6.9, "mean_absolute_difference_in_changes_between_members_as_percent_of_their_mean_size": 9.9}, "ωB97M-V against r²SCAN+rVV10": {"on_each_member's_sign": {"agree": 3, "disagree": 0}, "on_each_pair's_order": {"agree": 3, "disagree": 0}, "mean_difference": -0.2, "mean_absolute_difference_as_percent_of_the_mean_size": 9.1, "mean_absolute_difference_in_changes_between_members_as_percent_of_their_mean_size": 8.9}}}]}